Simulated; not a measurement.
{"material": "P6₄22 TaSi₂(0001) on P6₃/mmc MoSe₂(0001)", "family": "metals on semiconductors and insulators", "design": {"substrate": "MoSe2", "film": "TaSi2", "fit": 1}, "method": "One abrupt interface between two stoichiometric slabs in vacuum, at 0 K, with the film strained to the substrate. Indices are on the axes of each space group's standard setting. Each crystal was relaxed beforehand in r²SCAN+rVV10 in VASP. The learned potential PET-MAD ranked its faces and endings, and with D3 chose the arrangement, and but for magnetic metals and some other magnets set the film's thinning and inner displacements and each slab's far face, which DFT holds as they are. r²SCAN+rVV10 in our DFT code (PAW, 480 eV, dipole correction) relaxed up to 6 Å on each side of the interface, and the same atoms of each slab alone, for up to three pairs of endings. The values are those of the pair with the highest work of separation less the cost of its two cuts, which is the potential's less what the bare slabs gain in DFT. Band edges are those of the unstrained bulk crystals in HSE06, plus any spin–orbit shift from r²SCAN in VASP, lined up by the atoms' potentials in each slab's middle, and followed to the interface along any field there.", "check_against_measurements": {"summary": "The barriers were compared with published measurements on 249 pairs, whatever face was measured and with a pair's two barriers related by its measured gap, and were 0.45 eV off for electrons and 0.53 for holes (root mean square), with the largest misses on wide gaps. Their differences between two substrates under one metal beat predicting none, though for electrons only narrowly without the gaps of over 5 eV, but those between two metals on one substrate didn't: they were 0.44 eV off against 0.38, though 70% of those measured at 0.2 eV or more had the right sign. The works were compared with those of 62 pairs, mostly from liquid drops on ceramics or glass and then raised by 28% (the median by which the solid metals' calculated surface energies exceed their liquids' measured surface tensions), and were 0.76 J/m² too high on average, most of all on nitrides, SiC and diamond, and their differences were worse than predicting none (1.04 against 0.54 J/m²). The dipole is unchecked. Where two metals' barriers were calculated to differ by 0.65 eV or more, the measured difference was typically a third of that, so a ranking of metals is the calculation's, and may not hold in real contacts. The 25 electron barriers that were calculated at 0.6 eV or less, with 1.5 eV or more for holes, were 0.5 eV too low on average. About a fifth of the library was added after this comparison: most of its magnets, ordered alloys and semimetals, every crystal of over 24 atoms, and those with Pr, Nd or a noble gas. Eleven electron barriers with those metals, seven of them Cr's, were then 0.77 eV off, or 0.43 without Cr on BN, which was 2.2 eV too low. Three more were stopped unfinished.", "properties": {"electron barrier": {"bar": "missed, with an error in a change of substrate of 0.63 eV, against a bar of 0.40 and 1.31 for predicting no change", "least_change_taken_as_resolved": "0.65 eV"}, "hole barrier": {"bar": "missed, with an error in a change of substrate of 0.80 eV, against a bar of 0.40 and 1.71 for predicting no change", "least_change_taken_as_resolved": "0.8 eV"}}, "failed": {"a barrier's change between two metals on one substrate": "an error of 0.44 eV, against a bar of 0.40 and 0.38 for predicting no change", "work of separation": "an error in a change of 1.04 J/m², against a bar of 0.45 and 0.54 for predicting no change"}}, "known_limit": "Against measurements of liquid metals on crystals with a gap, this method's works of separation did worse than predicting no change. They are those of ideal, clean faces, and can be many times the measured ones, above all on diamond, SiC and nitrides.", "warnings": ["Nothing tests how far the two crystals would react in time, or whether this interface could be grown. Other faces, endings or oxygen contents can give very different values."], "substrate": {"formula": "MoSe2", "space_group": "P6_3/mmc", "lattice_lengths_A": [3.31, 3.31, 13.126], "face": "(0001)", "cells_in_the_ending": 1, "outer_planes_before_relaxing": "Se, Mo at 1.7 Å", "on_the_relaxed_bare_face": "each element's outermost atom lies at a depth of 0.0 Å for Se and 1.7 Å for Mo", "hse06_gap_eV": 1.4, "r2scan_rvv10_gap_without_spin_orbit_coupling_eV": 1.0, "spin_orbit_coupling_included": true, "bare_ionisation_energy_eV": 5.4, "bare_electron_affinity_eV": 4.0}, "film": {"formula": "TaSi2", "space_group": "P6_422", "lattice_lengths_A": [4.767, 4.767, 6.553], "face": "(0001)", "cells_in_the_ending": 1, "outer_planes_before_relaxing": "TaSi₂, TaSi₂ at 2.2 Å", "on_the_relaxed_bare_face": "each element's outermost atom lies at a depth of 0.0 Å for Si and 0.2 Å for Ta", "note": "The lattice lengths are the unstrained crystal's, and the bare levels the strained film's.", "bare_work_function_eV": 4.41}, "fit": "4 cells of TaSi₂(0001) on 9 of MoSe₂(0001), with [2-1-10] along [11-20], in 85.4 Å² and 180 atoms; the film is strained by +4.2% and +4.2% in the plane and −1.5% along its normal", "values": {"electron_barrier_eV": 0.5, "hole_barrier_eV": 0.9, "work_of_separation_J_per_m2": 0.75, "shortest_distance_across_A": 2.75, "interface_dipole_eV": -0.09}, "standard_errors": {}, "definitions": {"electron_barrier_eV": "The substrate's conduction edge less the Fermi level.", "hole_barrier_eV": "The Fermi level less the substrate's valence edge.", "work_of_separation_J_per_m2": "The energy to part the interface into two relaxed slabs, with the film still strained.", "shortest_distance_across_A": "The shortest distance between an atom of the substrate and one of the film.", "interface_dipole_eV": "How far joining raises the film's levels against the substrate's, from where a common vacuum level puts them."}, "search": ["the learned potential PET-MAD, with D3's dispersion, relaxed 32 placings, and has a work of separation of 0.95 J/m² for this one", "MoSe₂ ends, before relaxing and in one cell of its face, in Se, Mo at 1.7 Å", "TaSi₂ ends, before relaxing and in one cell of its face, in TaSi₂, TaSi₂ at 2.2 Å", "TaSi₂ is chiral, and the search may have laid it in either hand"], "other_endings": [], "bonding": "shortest distance across 2.75 Å (Ta–Se, the film's atom first); contacts within 1.17 times their covalent radii and 0.7 Å of both atoms' shortest: Ta–Se 4.7 per nm² at 2.75–3.24 Å", "structure": {"cell_A": [[9.93, 0.0, 0.0], [-4.965, 8.6, 0.0], [0.0, 0.0, 50.4]], "symbols": "Se Mo Se Se Mo Se Se Mo Se Se Mo Se Se Mo Se Se Mo Se Se Mo Se Se Mo Se Se Mo Se Se Mo Se Se Mo Se Se Mo Se Se Mo Se Se Mo Se Se Mo Se Se Mo Se Se Mo Se Se Mo Se Se Mo Se Se Mo Se Se Mo Se Se Mo Se Se Mo Se Se Mo Se Se Mo Se Se Mo Se Se Mo Se Se Mo Se Se Mo Se Se Mo Se Se Mo Se Se Mo Se Se Mo Se Se Mo Se Se Mo Se Se Mo Se Ta Si Si Ta Si Si Ta Si Si Ta Si Si Ta Si Si Ta Si Si Ta Si Si Ta Si Si Ta Si Si Ta Si Si Ta Si Si Ta Si Si Ta Si Si Ta Si Si Ta Si Si Ta Si Si Ta Si Si Ta Si Si Ta Si Si Ta Si Si Ta Si Si Ta Si Si Ta Si Si Ta Si Si", "substrate_atoms": 108, "positions_from_the_learned_potential_A": [[1.66, 0.96, 6.96], [0.0, 1.91, 8.62], [1.66, 0.95, 10.26], [0.0, 1.91, 13.55], [1.66, 0.96, 15.21], [0.0, 1.91, 16.87], [1.66, 0.96, 20.11], [0.0, 1.91, 21.77], [1.66, 0.96, 23.43], [-0.0, 1.91, 26.65], [1.66, 0.97, 28.32], [0.03, 1.95, 29.95], [0.0, 3.82, 6.96], [-1.65, 4.78, 8.62], [0.0, 3.82, 10.26], [-1.66, 4.78, 13.55], [0.0, 3.82, 15.21], [-1.66, 4.78, 16.87], [0.0, 3.82, 20.11], [-1.66, 4.78, 21.77], [0.0, 3.82, 23.43], [-1.67, 4.79, 26.65], [0.01, 3.83, 28.27], [-1.61, 4.8, 29.95], [-1.65, 6.69, 6.96], [-3.31, 7.64, 8.62], [-1.65, 6.69, 10.26], [-3.31, 7.64, 13.55], [-1.66, 6.69, 15.21], [-3.31, 7.64, 16.87], [-1.66, 6.69, 20.11], [-3.31, 7.64, 21.77], [-1.66, 6.69, 23.43], [-3.35, 7.63, 26.73], [-1.65, 6.7, 28.32], [-3.2, 7.72, 30.08], [4.97, 0.96, 6.96], [3.31, 1.91, 8.62], [4.97, 0.95, 10.26], [3.31, 1.91, 13.55], [4.96, 0.96, 15.21], [3.31, 1.91, 16.87], [4.96, 0.96, 20.11], [3.31, 1.91, 21.77], [4.96, 0.96, 23.43], [3.31, 1.93, 26.64], [4.98, 0.97, 28.29], [3.3, 1.93, 29.91], [3.31, 3.82, 6.96], [1.66, 4.78, 8.62], [3.31, 3.82, 10.26], [1.66, 4.78, 13.55], [3.31, 3.82, 15.21], [1.66, 4.78, 16.87], [3.31, 3.82, 20.11], [1.66, 4.78, 21.77], [3.31, 3.82, 23.43], [1.67, 4.8, 26.64], [3.31, 3.84, 28.32], [1.64, 4.78, 29.92], [1.66, 6.69, 6.96], [0.0, 7.64, 8.62], [1.66, 6.69, 10.26], [0.0, 7.64, 13.55], [1.66, 6.69, 15.21], [0.0, 7.64, 16.87], [1.66, 6.69, 20.11], [0.0, 7.64, 21.77], [1.66, 6.69, 23.43], [0.01, 7.65, 26.64], [1.66, 6.7, 28.32], [0.01, 7.65, 29.91], [8.28, 0.96, 6.96], [6.62, 1.91, 8.62], [8.28, 0.95, 10.26], [6.62, 1.91, 13.55], [8.27, 0.96, 15.21], [6.62, 1.91, 16.87], [8.27, 0.96, 20.11], [6.62, 1.91, 21.77], [8.27, 0.96, 23.43], [6.65, 1.94, 26.67], [8.28, 0.98, 28.36], [6.63, 1.92, 29.98], [6.62, 3.82, 6.96], [4.97, 4.78, 8.62], [6.62, 3.82, 10.26], [4.96, 4.78, 13.55], [6.62, 3.82, 15.21], [4.96, 4.78, 16.87], [6.62, 3.82, 20.11], [4.96, 4.78, 21.77], [6.62, 3.82, 23.43], [4.99, 4.84, 26.75], [6.64, 3.83, 28.36], [4.96, 4.68, 30.1], [4.97, 6.69, 6.96], [3.31, 7.64, 8.62], [4.97, 6.69, 10.26], [3.31, 7.64, 13.55], [4.96, 6.69, 15.21], [3.31, 7.64, 16.87], [4.96, 6.69, 20.11], [3.31, 7.64, 21.77], [4.96, 6.69, 23.43], [3.37, 7.64, 26.74], [4.98, 6.7, 28.49], [3.21, 7.7, 30.1], [3.74, 1.7, 43.32], [6.19, 3.22, 43.44], [1.3, 0.18, 43.44], [1.27, 1.7, 41.29], [3.8, 0.23, 41.28], [3.69, 3.17, 41.28], [-2.46, 8.15, 39.15], [4.99, 0.92, 39.14], [2.5, 2.47, 39.14], [3.75, 1.69, 36.99], [6.29, 3.15, 37.0], [1.22, 0.26, 37.0], [1.25, 1.71, 34.84], [3.79, 0.23, 34.84], [3.7, 3.18, 34.87], [-2.52, 8.11, 32.77], [4.82, 0.97, 32.72], [2.6, 2.52, 32.72], [8.71, 1.7, 43.32], [1.23, 3.22, 43.44], [6.27, 0.18, 43.44], [6.23, 1.7, 41.29], [8.77, 0.23, 41.28], [-1.27, 3.17, 41.28], [2.5, 8.15, 39.15], [0.03, 0.92, 39.14], [7.47, 2.47, 39.14], [8.71, 1.7, 36.99], [1.32, 3.16, 37.0], [6.17, 0.25, 36.99], [6.23, 1.7, 34.82], [8.74, 0.22, 34.88], [-1.28, 3.16, 34.86], [2.59, 8.07, 32.77], [-0.07, 0.87, 32.75], [7.61, 2.46, 32.7], [1.26, 6.0, 43.32], [3.71, 7.52, 43.44], [-1.18, 4.48, 43.44], [-1.22, 6.0, 41.29], [1.32, 4.53, 41.28], [1.21, 7.47, 41.28], [0.02, 3.85, 39.15], [2.51, 5.22, 39.14], [0.02, 6.77, 39.14], [1.27, 6.0, 37.0], [3.8, 7.47, 37.02], [-1.28, 4.55, 36.99], [-1.21, 5.99, 34.82], [1.32, 4.55, 34.87], [1.22, 7.47, 34.85], [0.04, 3.86, 32.82], [2.44, 5.26, 32.74], [0.19, 6.73, 32.71], [6.22, 6.0, 43.32], [-1.26, 7.52, 43.44], [3.78, 4.48, 43.44], [3.75, 6.0, 41.29], [6.29, 4.53, 41.28], [-3.76, 7.47, 41.28], [4.99, 3.85, 39.15], [-2.46, 5.22, 39.14], [4.99, 6.77, 39.14], [6.23, 6.0, 37.0], [-1.16, 7.45, 36.99], [3.69, 4.52, 37.02], [3.73, 5.99, 34.93], [6.26, 4.53, 34.88], [-3.75, 7.47, 34.89], [4.96, 3.95, 32.77], [-2.63, 5.28, 32.74], [5.04, 6.74, 32.83]], "relaxed_positions_A": [[1.66, 0.96, 6.96], [0.0, 1.91, 8.62], [1.66, 0.95, 10.26], [0.0, 1.91, 13.55], [1.66, 0.96, 15.21], [0.0, 1.91, 16.87], [1.66, 0.96, 20.11], [0.0, 1.91, 21.77], [1.66, 0.96, 23.43], [0.0, 1.97, 26.64], [1.67, 1.06, 28.31], [0.05, 2.05, 29.97], [0.0, 3.82, 6.96], [-1.65, 4.78, 8.62], [0.0, 3.82, 10.26], [-1.66, 4.78, 13.55], [0.0, 3.82, 15.21], [-1.66, 4.78, 16.87], [0.0, 3.82, 20.11], [-1.66, 4.78, 21.77], [0.0, 3.82, 23.43], [-1.66, 4.86, 26.65], [0.02, 3.9, 28.26], [-1.6, 4.85, 30.0], [-1.65, 6.69, 6.96], [-3.31, 7.64, 8.62], [-1.65, 6.69, 10.26], [-3.31, 7.64, 13.55], [-1.66, 6.69, 15.21], [-3.31, 7.64, 16.87], [-1.66, 6.69, 20.11], [-3.31, 7.64, 21.77], [-1.66, 6.69, 23.43], [-3.33, 7.69, 26.74], [-1.62, 6.76, 28.33], [-3.21, 7.8, 30.07], [4.97, 0.96, 6.96], [3.31, 1.91, 8.62], [4.97, 0.95, 10.26], [3.31, 1.91, 13.55], [4.96, 0.96, 15.21], [3.31, 1.91, 16.87], [4.96, 0.96, 20.11], [3.31, 1.91, 21.77], [4.96, 0.96, 23.43], [3.32, 1.98, 26.62], [4.99, 1.02, 28.26], [3.34, 2.0, 29.9], [3.31, 3.82, 6.96], [1.66, 4.78, 8.62], [3.31, 3.82, 10.26], [1.66, 4.78, 13.55], [3.31, 3.82, 15.21], [1.66, 4.78, 16.87], [3.31, 3.82, 20.11], [1.66, 4.78, 21.77], [3.31, 3.82, 23.43], [1.68, 4.87, 26.62], [3.33, 3.9, 28.28], [1.67, 4.84, 29.91], [1.66, 6.69, 6.96], [0.0, 7.64, 8.62], [1.66, 6.69, 10.26], [0.0, 7.64, 13.55], [1.66, 6.69, 15.21], [0.0, 7.64, 16.87], [1.66, 6.69, 20.11], [0.0, 7.64, 21.77], [1.66, 6.69, 23.43], [0.01, 7.7, 26.63], [1.65, 6.77, 28.31], [0.01, 7.74, 29.96], [8.28, 0.96, 6.96], [6.62, 1.91, 8.62], [8.28, 0.95, 10.26], [6.62, 1.91, 13.55], [8.27, 0.96, 15.21], [6.62, 1.91, 16.87], [8.27, 0.96, 20.11], [6.62, 1.91, 21.77], [8.27, 0.96, 23.43], [6.67, 1.99, 26.67], [8.3, 1.06, 28.36], [6.61, 1.98, 30.01], [6.62, 3.82, 6.96], [4.97, 4.78, 8.62], [6.62, 3.82, 10.26], [4.96, 4.78, 13.55], [6.62, 3.82, 15.21], [4.96, 4.78, 16.87], [6.62, 3.82, 20.11], [4.96, 4.78, 21.77], [6.62, 3.82, 23.43], [5.02, 4.9, 26.73], [6.66, 3.89, 28.35], [4.96, 4.74, 30.06], [4.97, 6.69, 6.96], [3.31, 7.64, 8.62], [4.97, 6.69, 10.26], [3.31, 7.64, 13.55], [4.96, 6.69, 15.21], [3.31, 7.64, 16.87], [4.96, 6.69, 20.11], [3.31, 7.64, 21.77], [4.96, 6.69, 23.43], [3.37, 7.71, 26.76], [4.99, 6.75, 28.47], [3.24, 7.74, 30.07], [3.72, 1.64, 43.34], [6.17, 3.16, 43.46], [1.28, 0.13, 43.46], [1.25, 1.64, 41.31], [3.79, 0.18, 41.3], [3.67, 3.11, 41.3], [-2.48, 8.09, 39.17], [4.97, 0.87, 39.16], [2.49, 2.42, 39.16], [3.71, 1.62, 37.0], [6.29, 3.1, 36.99], [1.17, 0.15, 37.02], [1.21, 1.66, 34.91], [3.82, 0.13, 34.8], [3.65, 3.12, 34.86], [-2.62, 8.17, 32.73], [4.54, 1.2, 32.64], [2.42, 2.46, 32.71], [8.69, 1.64, 43.34], [1.21, 3.16, 43.46], [6.25, 0.13, 43.46], [6.21, 1.64, 41.31], [8.75, 0.18, 41.3], [-1.29, 3.11, 41.3], [2.48, 8.09, 39.17], [0.01, 0.87, 39.16], [7.45, 2.42, 39.16], [8.71, 1.66, 37.0], [1.32, 3.15, 37.02], [6.13, 0.18, 36.98], [6.2, 1.64, 34.77], [8.73, 0.14, 34.9], [-1.3, 3.16, 34.85], [2.64, 7.92, 32.74], [-0.02, 0.72, 32.79], [7.79, 2.22, 32.72], [1.24, 5.94, 43.34], [3.69, 7.46, 43.46], [-1.2, 4.43, 43.46], [-1.24, 5.94, 41.31], [1.3, 4.48, 41.3], [1.19, 7.41, 41.3], [0.0, 3.79, 39.17], [2.49, 5.17, 39.16], [0.0, 6.72, 39.16], [1.26, 5.96, 37.0], [3.8, 7.44, 37.04], [-1.32, 4.49, 36.99], [-1.23, 5.95, 34.78], [1.33, 4.47, 34.85], [1.14, 7.46, 34.8], [0.06, 3.69, 32.77], [2.62, 5.19, 32.72], [0.44, 6.34, 32.68], [6.2, 5.94, 43.34], [-1.28, 7.46, 43.46], [3.76, 4.43, 43.46], [3.73, 5.94, 41.31], [6.27, 4.48, 41.3], [-3.78, 7.41, 41.3], [4.97, 3.79, 39.17], [-2.48, 5.17, 39.16], [4.97, 6.72, 39.16], [6.19, 5.92, 37.0], [-1.16, 7.42, 36.98], [3.65, 4.43, 37.04], [3.74, 5.93, 34.97], [6.28, 4.43, 34.84], [-3.79, 7.44, 34.88], [4.92, 3.93, 32.75], [-2.8, 5.42, 32.7], [4.94, 6.7, 32.81]], "largest_force_eV_per_A": 0.075}, "run_times": ["structure search with the learned potential PET-MAD and D3 (180 atoms): 236 s on 16 vCPUs (AMD EPYC).", "r²SCAN+rVV10 potentials and edges of a bulk crystal in our DFT code (6 atoms): 5 s on 16 vCPUs (AMD EPYC).", "HSE06 band edges of a bulk crystal in our DFT code (6 atoms): 9 s on 16 vCPUs (AMD EPYC).", "r²SCAN+rVV10 relaxation of a slab in our DFT code, 3 runs (72 to 180 atoms): 110 to 661 s each on 16 vCPUs (Intel Xeon).", "r²SCAN+rVV10 single point of a slab in our DFT code (180 atoms): 365 s on 60 vCPUs (AMD EPYC).", "r²SCAN+rVV10 single point of a slab in our DFT code, 2 runs (72 to 108 atoms): 83 to 235 s each on 16 vCPUs (Intel Xeon)."]}